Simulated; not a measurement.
{"material": "R-3m Bi₂Te₂Se(0001) on P-3m1 La₂O₃(0001)", "family": "junctions of semiconductors and insulators", "design": {"substrate": "La2O3", "film": "Bi2Te2Se", "fit": 1}, "method": "One abrupt interface between two stoichiometric slabs in vacuum, at 0 K, with the film strained to the substrate. Indices are on the axes of each space group's standard setting. Each crystal was relaxed beforehand in r²SCAN+rVV10 in VASP. The learned potential PET-MAD ranked its faces and endings, and with D3 chose the arrangement, and but for magnetic metals and some other magnets set the film's thinning and inner displacements and each slab's far face, which DFT holds as they are. r²SCAN+rVV10 in our DFT code (PAW, 480 eV, dipole correction) relaxed up to 6 Å on each side of the interface, and the same atoms of each slab alone, for up to three pairs of endings. The values are those of the pair with the highest work of separation less the cost of its two cuts, which is the potential's less what the bare slabs gain in DFT. Band edges are those of the unstrained bulk crystals in HSE06, plus any spin–orbit shift, lined up by the atoms' potentials in each slab's middle, and followed to the interface along any field there. The spin–orbit shifts of Bi₂Te₂Se are HSE06's own, on that build. They're how far the whole zone's edges move, against the mean potential, when the coupling is turned on. The spin–orbit shifts of La₂O₃ are from r²SCAN in VASP.", "check_against_measurements": {"summary": "The valence offsets were compared with published measurements on 103 pairs, whatever face was measured, and the conduction offsets on 40, many of them derived from measured gaps. They were 0.91 and 0.93 eV off (root mean square). Half of the valence offsets were within 0.38 eV, but 19 missed by over 1 eV, and the worst by 3.9 eV. Sorted afterwards, those with a face that is said to be made neutral by a partly filled plane, or with a warning of a field, did no better than predicting no change, and those with a gap of over 6 eV were about 1.2 eV off. The work and the dipole are unchecked. About a fifth of the library was added after this comparison: most of its magnets, ordered alloys and semimetals, every crystal of over 24 atoms, and those with Pr, Nd or a noble gas.", "properties": {"valence offset": {"bar": "missed, with a mean error in a change of 0.92 eV, against a bar of 0.35 and 1.76 for predicting no change", "least_change_taken_as_resolved": "0.95 eV"}, "conduction offset": {"bar": "missed, with a mean error in a change of 0.70 eV, against a bar of 0.35 and 1.42 for predicting no change", "least_change_taken_as_resolved": "0.95 eV"}}}, "known_limit": "Our DFT code often warns that a k-mesh, which is shifted off Γ, lacks the crystal's symmetry. For 107 bulk crystals with that warning, the HSE06 gaps were within 0.1 eV of VASP's. Its effect on the slabs is untested.", "warnings": ["Nothing tests how far the two crystals would react in time, or whether this interface could be grown. Other faces, endings or oxygen contents can give very different values."], "caution": "Some of these results are doubtful; see the notes after them.", "substrate": {"formula": "La2O3", "space_group": "P-3m1", "lattice_lengths_A": [3.924, 3.924, 6.077], "face": "(0001)", "cells_in_the_ending": 1, "outer_planes_before_relaxing": "O, La at 0.7 Å, O at 2.1 Å", "on_the_relaxed_bare_face": "each element's outermost atom lies at a depth of 0.0 Å for O and 0.6 Å for La", "hse06_gap_eV": 5.27, "r2scan_rvv10_gap_without_spin_orbit_coupling_eV": 4.18, "spin_orbit_coupling_included": true, "bare_ionisation_energy_eV": 6.37, "bare_electron_affinity_eV": 1.09}, "film": {"formula": "Bi2Te2Se", "space_group": "R-3m", "lattice_lengths_A": [4.306, 4.306, 30.945], "face": "(0001)", "cells_in_the_ending": 1, "outer_planes_before_relaxing": "Te, Bi at 1.8 Å", "on_the_relaxed_bare_face": "each element's outermost atom lies at a depth of 0.0 Å for Te, 1.7 Å for Bi and 3.5 Å for Se", "note": "The lattice lengths are the unstrained crystal's, and the bare levels the strained film's.", "hse06_gap_eV": 0.24, "r2scan_rvv10_gap_without_spin_orbit_coupling_eV": 0.54, "spin_orbit_coupling_included": true, "bare_ionisation_energy_eV": 5.51, "bare_electron_affinity_eV": 5.27}, "fit": "7 cells of Bi₂Te₂Se(0001) on 9 of La₂O₃(0001), with [1-540] along [11-20], in 120.0 Å² and 240 atoms; the film is strained by +3.3% and +3.3% in the plane and −3.3% along its normal", "values": {"valence_offset_eV": 0.92, "conduction_offset_eV": -4.11, "work_of_separation_J_per_m2": 0.3, "shortest_distance_across_A": 3.17, "interface_dipole_eV": 0.06, "alignment": "straddling (type I), with the lower conduction edge in Bi₂Te₂Se and the higher valence edge in Bi₂Te₂Se"}, "standard_errors": {}, "definitions": {"valence_offset_eV": "The film's valence edge less the substrate's.", "conduction_offset_eV": "The film's conduction edge less the substrate's.", "work_of_separation_J_per_m2": "The energy to part the interface into two relaxed slabs, with the film still strained.", "shortest_distance_across_A": "The shortest distance between an atom of the substrate and one of the film.", "interface_dipole_eV": "How far joining raises the film's levels against the substrate's, from where a common vacuum level puts them."}, "search": ["the learned potential PET-MAD, with D3's dispersion, relaxed 32 placings, and has a work of separation of 0.47 J/m² for this one", "La₂O₃ ends, before relaxing and in one cell of its face, in O, La at 0.7 Å, O at 2.1 Å", "Bi₂Te₂Se ends, before relaxing and in one cell of its face, in Te, Bi at 1.8 Å"], "other_endings": [], "bonding": "shortest distance across 3.17 Å (Te–O, the film's atom first); contacts within 1.17 times their covalent radii and 0.7 Å of both atoms' shortest: Te–La 5.0 per nm² at 3.68–3.98 Å", "structure": {"cell_A": [[11.772, 0.0, 0.0], [-5.886, 10.195, 0.0], [0.0, 0.0, 60.48]], "symbols": "O La O La O O La O La O O La O La O O La O La O O La O La O O La O La O O La O La O O La O La O O La O La O O La O La O O La O La O O La O La O O La O La O O La O La O O La O La O O La O La O O La O La O O La O La O O La O La O O La O La O O La O La O O La O La O O La O La O O La O La O O La O La O O La O La O O La O La O Te Bi Se Bi Te Te Bi Se Bi Te Te Bi Se Bi Te Te Bi Se Bi Te Te Bi Se Bi Te Te Bi Se Bi Te Te Bi Se Bi Te Te Bi Se Bi Te Te Bi Se Bi Te Te Bi Se Bi Te Te Bi Se Bi Te Te Bi Se Bi Te Te Bi Se Bi Te Te Bi Se Bi Te Te Bi Se Bi Te Te Bi Se Bi Te Te Bi Se Bi Te Te Bi Se Bi Te Te Bi Se Bi Te Te Bi Se Bi Te Te Bi Se Bi Te", "substrate_atoms": 135, "positions_from_the_learned_potential_A": [[-0.0, 2.26, 7.18], [1.96, 1.13, 7.81], [0.0, 0.01, 9.35], [-0.0, 2.26, 10.84], [1.96, 1.13, 11.51], [-0.0, 2.27, 13.28], [1.96, 1.13, 13.94], [0.0, 0.0, 15.43], [-0.0, 2.27, 16.92], [1.96, 1.13, 17.58], [-0.05, 2.24, 19.3], [1.93, 1.13, 20.03], [-5.77, 10.09, 21.48], [-0.01, 2.35, 23.05], [1.91, 1.18, 23.7], [-1.96, 5.66, 7.18], [-0.0, 4.53, 7.81], [-1.96, 3.4, 9.35], [-1.96, 5.66, 10.84], [0.0, 4.53, 11.51], [-1.96, 5.66, 13.28], [-0.0, 4.53, 13.94], [-1.96, 3.4, 15.43], [-1.96, 5.66, 16.92], [-0.0, 4.53, 17.58], [-1.96, 5.72, 19.34], [-0.0, 4.51, 20.02], [-1.92, 3.55, 21.5], [-2.0, 5.62, 23.07], [-0.0, 4.62, 23.7], [-3.93, 9.06, 7.18], [-1.96, 7.92, 7.81], [-3.92, 6.8, 9.35], [-3.93, 9.06, 10.84], [-1.96, 7.93, 11.51], [-3.92, 9.06, 13.28], [-1.96, 7.93, 13.94], [-3.92, 6.8, 15.43], [-3.92, 9.06, 16.92], [-1.96, 7.93, 17.58], [-3.89, 9.03, 19.34], [-1.97, 7.93, 20.03], [7.74, 6.65, 21.54], [-3.96, 9.12, 23.08], [-1.97, 7.93, 23.41], [3.92, 2.26, 7.18], [5.88, 1.13, 7.81], [3.93, 0.01, 9.35], [3.92, 2.26, 10.84], [5.89, 1.13, 11.51], [3.92, 2.27, 13.28], [5.89, 1.13, 13.94], [-1.96, 10.2, 15.43], [3.92, 2.27, 16.92], [5.89, 1.13, 17.58], [3.92, 2.31, 19.37], [5.9, 1.15, 20.03], [3.84, 0.17, 21.54], [3.88, 2.16, 23.03], [5.81, 1.09, 23.69], [1.96, 5.66, 7.18], [3.92, 4.53, 7.81], [1.96, 3.4, 9.35], [1.96, 5.66, 10.84], [3.93, 4.53, 11.51], [1.96, 5.66, 13.28], [3.92, 4.53, 13.94], [1.96, 3.4, 15.43], [1.96, 5.66, 16.92], [3.92, 4.53, 17.58], [2.0, 5.65, 19.37], [3.92, 4.53, 20.11], [1.67, 3.27, 21.46], [1.89, 5.74, 23.03], [3.93, 4.53, 22.82], [-0.0, 9.06, 7.18], [1.96, 7.92, 7.81], [0.0, 6.8, 9.35], [-0.0, 9.06, 10.84], [1.96, 7.93, 11.51], [-0.0, 9.06, 13.28], [1.96, 7.93, 13.94], [-0.0, 6.8, 15.43], [-0.0, 9.06, 16.92], [1.96, 7.93, 17.58], [-0.05, 9.05, 19.34], [1.97, 7.95, 20.03], [0.17, 6.78, 21.54], [0.05, 9.05, 23.07], [2.01, 7.94, 23.71], [7.85, 2.26, 7.18], [9.81, 1.13, 7.81], [7.85, 0.01, 9.35], [7.85, 2.26, 10.84], [9.81, 1.13, 11.51], [7.85, 2.27, 13.28], [9.81, 1.13, 13.94], [1.96, 10.2, 15.43], [7.85, 2.27, 16.92], [9.81, 1.13, 17.58], [7.9, 2.23, 19.3], [9.81, 1.13, 20.03], [1.82, 10.14, 21.5], [7.78, 2.23, 23.05], [9.81, 1.13, 23.43], [5.88, 5.66, 7.18], [7.85, 4.53, 7.81], [5.89, 3.4, 9.35], [5.88, 5.66, 10.84], [7.85, 4.53, 11.51], [5.89, 5.66, 13.28], [7.85, 4.53, 13.94], [5.89, 3.4, 15.43], [5.89, 5.66, 16.92], [7.85, 4.53, 17.58], [5.85, 5.63, 19.37], [7.85, 4.51, 20.03], [6.17, 3.22, 21.45], [6.0, 5.69, 23.04], [7.84, 4.46, 23.7], [3.92, 9.06, 7.18], [5.88, 7.92, 7.81], [3.93, 6.8, 9.35], [3.92, 9.06, 10.84], [5.89, 7.93, 11.51], [3.92, 9.06, 13.28], [5.89, 7.93, 13.94], [3.92, 6.8, 15.43], [3.92, 9.06, 16.92], [5.89, 7.93, 17.58], [3.93, 9.12, 19.3], [5.86, 7.94, 20.03], [3.92, 7.12, 21.44], [3.96, 9.02, 23.04], [5.94, 7.89, 23.69], [-4.55, 8.42, 53.3], [5.54, 6.47, 51.62], [8.06, 5.99, 49.83], [3.02, 6.95, 48.06], [5.54, 6.47, 46.38], [8.06, 5.98, 43.34], [3.01, 6.95, 41.65], [5.54, 6.47, 39.87], [8.06, 5.98, 38.09], [6.38, 4.04, 36.4], [5.54, 6.47, 33.36], [8.06, 5.98, 31.68], [-4.62, 8.34, 29.91], [5.55, 6.48, 28.12], [8.14, 6.03, 26.47], [3.02, 6.96, 53.3], [1.33, 5.02, 51.62], [3.86, 4.53, 49.83], [-1.19, 5.5, 48.06], [1.33, 5.01, 46.38], [3.86, 4.53, 43.34], [-1.19, 5.5, 41.65], [1.33, 5.01, 39.87], [3.86, 4.53, 38.09], [2.17, 2.58, 36.4], [1.33, 5.01, 33.36], [3.85, 4.53, 31.68], [3.04, 6.93, 29.87], [1.34, 5.02, 28.12], [3.86, 4.54, 26.33], [6.38, 4.05, 53.3], [4.7, 2.1, 51.62], [7.22, 1.62, 49.83], [2.18, 2.58, 48.06], [4.7, 2.1, 46.38], [7.22, 1.61, 43.34], [2.17, 2.58, 41.65], [4.7, 2.1, 39.87], [7.22, 1.61, 38.09], [-0.35, 9.86, 36.4], [4.7, 2.1, 33.36], [7.22, 1.61, 31.68], [6.35, 4.03, 29.86], [4.7, 2.11, 28.12], [7.28, 1.65, 26.5], [-1.19, 5.5, 53.3], [8.9, 3.56, 51.62], [-0.35, 3.07, 49.83], [6.38, 4.04, 48.06], [8.9, 3.55, 46.38], [-0.35, 3.07, 43.34], [6.38, 4.04, 41.65], [8.9, 3.55, 39.87], [-0.35, 3.07, 38.09], [9.74, 1.13, 36.4], [8.9, 3.55, 33.36], [-0.35, 3.07, 31.68], [-1.08, 5.48, 29.92], [8.91, 3.56, 28.17], [-0.34, 3.02, 26.5], [2.17, 2.59, 53.3], [0.49, 0.65, 51.62], [3.02, 0.16, 49.83], [9.74, 1.13, 48.06], [0.49, 0.64, 46.38], [3.01, 0.16, 43.34], [9.74, 1.13, 41.65], [0.49, 0.64, 39.87], [3.02, 0.16, 38.09], [-4.55, 8.41, 36.4], [0.49, 0.64, 33.36], [3.01, 0.16, 31.68], [2.2, 2.62, 29.86], [0.49, 0.65, 28.17], [3.02, 0.08, 26.47], [-0.35, 9.87, 53.3], [-2.03, 7.93, 51.62], [0.49, 7.44, 49.83], [-4.55, 8.41, 48.06], [-2.03, 7.92, 46.38], [0.49, 7.44, 43.34], [-4.55, 8.41, 41.65], [-2.03, 7.92, 39.87], [0.49, 7.44, 38.09], [-1.19, 5.5, 36.4], [-2.03, 7.92, 33.36], [0.49, 7.44, 31.68], [-0.37, 9.97, 29.91], [-2.02, 7.94, 28.18], [0.44, 7.49, 26.47], [9.74, 1.13, 53.3], [2.17, 9.39, 51.62], [4.7, 8.9, 49.83], [-0.35, 9.87, 48.06], [2.17, 9.38, 46.38], [4.7, 8.89, 43.34], [-0.35, 9.87, 41.65], [2.17, 9.38, 39.87], [4.7, 8.89, 38.09], [3.02, 6.95, 36.4], [2.17, 9.38, 33.36], [4.7, 8.9, 31.68], [9.75, 1.13, 29.91], [2.19, 9.39, 28.17], [4.66, 8.93, 26.5]], "relaxed_positions_A": [[-0.0, 2.26, 7.18], [1.96, 1.13, 7.81], [0.0, 0.01, 9.35], [-0.0, 2.26, 10.84], [1.96, 1.13, 11.51], [0.0, 2.27, 13.28], [1.96, 1.13, 13.94], [0.0, 0.0, 15.43], [0.0, 2.27, 16.92], [1.96, 1.13, 17.58], [-0.01, 2.26, 19.35], [1.95, 1.13, 20.02], [-5.87, 10.17, 21.5], [-0.01, 2.29, 23.0], [1.94, 1.16, 23.6], [-1.96, 5.66, 7.18], [-0.0, 4.53, 7.81], [-1.96, 3.4, 9.35], [-1.96, 5.66, 10.84], [0.0, 4.53, 11.51], [-1.96, 5.66, 13.28], [0.0, 4.53, 13.94], [-1.96, 3.4, 15.43], [-1.96, 5.66, 16.92], [0.0, 4.53, 17.58], [-1.96, 5.67, 19.36], [-0.0, 4.53, 20.02], [-1.95, 3.42, 21.5], [-1.97, 5.66, 23.02], [0.0, 4.57, 23.61], [-3.93, 9.06, 7.18], [-1.96, 7.92, 7.81], [-3.92, 6.8, 9.35], [-3.93, 9.06, 10.84], [-1.96, 7.93, 11.51], [-3.92, 9.06, 13.28], [-1.96, 7.93, 13.94], [-3.92, 6.8, 15.43], [-3.92, 9.06, 16.92], [-1.96, 7.93, 17.58], [-3.92, 9.06, 19.36], [-1.96, 7.93, 20.02], [7.85, 6.78, 21.51], [-3.92, 9.07, 23.02], [-1.96, 7.93, 23.6], [3.92, 2.26, 7.18], [5.88, 1.13, 7.81], [3.93, 0.01, 9.35], [3.92, 2.26, 10.84], [5.89, 1.13, 11.51], [3.92, 2.27, 13.28], [5.89, 1.13, 13.94], [-1.96, 10.2, 15.43], [3.92, 2.27, 16.92], [5.89, 1.13, 17.58], [3.92, 2.27, 19.37], [5.89, 1.13, 20.02], [3.91, 0.01, 21.51], [3.91, 2.23, 22.96], [5.85, 1.11, 23.61], [1.96, 5.66, 7.18], [3.92, 4.53, 7.81], [1.96, 3.4, 9.35], [1.96, 5.66, 10.84], [3.93, 4.53, 11.51], [1.96, 5.66, 13.28], [3.92, 4.53, 13.94], [1.96, 3.4, 15.43], [1.96, 5.66, 16.92], [3.92, 4.53, 17.58], [1.97, 5.66, 19.37], [3.93, 4.53, 20.03], [1.9, 3.38, 21.48], [1.94, 5.69, 22.96], [3.93, 4.53, 23.42], [-0.0, 9.06, 7.18], [1.96, 7.92, 7.81], [0.0, 6.8, 9.35], [-0.0, 9.06, 10.84], [1.96, 7.93, 11.51], [0.0, 9.06, 13.28], [1.96, 7.93, 13.94], [0.0, 6.8, 15.43], [0.0, 9.06, 16.92], [1.96, 7.93, 17.58], [-0.01, 9.06, 19.36], [1.97, 7.94, 20.02], [0.02, 6.81, 21.51], [0.01, 9.05, 23.02], [1.99, 7.94, 23.61], [7.85, 2.26, 7.18], [9.81, 1.13, 7.81], [7.85, 0.01, 9.35], [7.85, 2.26, 10.84], [9.81, 1.13, 11.51], [7.85, 2.27, 13.28], [9.81, 1.13, 13.94], [1.96, 10.2, 15.43], [7.85, 2.27, 16.92], [9.81, 1.13, 17.58], [7.86, 2.26, 19.35], [9.81, 1.13, 20.02], [1.94, 10.19, 21.5], [7.83, 2.25, 23.0], [9.81, 1.13, 23.58], [5.88, 5.66, 7.18], [7.85, 4.53, 7.81], [5.89, 3.4, 9.35], [5.88, 5.66, 10.84], [7.85, 4.53, 11.51], [5.89, 5.66, 13.28], [7.85, 4.53, 13.94], [5.89, 3.4, 15.43], [5.89, 5.66, 16.92], [7.85, 4.53, 17.58], [5.88, 5.66, 19.37], [7.86, 4.52, 20.02], [5.94, 3.36, 21.47], [5.92, 5.67, 22.96], [7.84, 4.5, 23.6], [3.92, 9.06, 7.18], [5.88, 7.92, 7.81], [3.93, 6.8, 9.35], [3.92, 9.06, 10.84], [5.89, 7.93, 11.51], [3.92, 9.06, 13.28], [5.89, 7.93, 13.94], [3.92, 6.8, 15.43], [3.92, 9.06, 16.92], [5.89, 7.93, 17.58], [3.92, 9.08, 19.35], [5.88, 7.93, 20.02], [3.94, 6.87, 21.48], [3.95, 9.05, 23.0], [5.92, 7.91, 23.62], [-4.54, 8.42, 53.47], [5.55, 6.48, 51.79], [8.07, 5.99, 50.0], [3.03, 6.96, 48.24], [5.55, 6.47, 46.55], [8.07, 5.99, 43.51], [3.02, 6.96, 41.83], [5.55, 6.47, 40.04], [8.07, 5.99, 38.26], [6.39, 4.05, 36.57], [5.55, 6.47, 33.53], [8.07, 5.99, 31.85], [-4.57, 8.4, 30.09], [5.55, 6.46, 28.29], [8.1, 6.01, 26.59], [3.03, 6.97, 53.47], [1.34, 5.02, 51.79], [3.87, 4.54, 50.0], [-1.18, 5.5, 48.24], [1.34, 5.02, 46.55], [3.87, 4.53, 43.51], [-1.18, 5.5, 41.83], [1.34, 5.02, 40.04], [3.87, 4.53, 38.26], [2.19, 2.59, 36.57], [1.34, 5.02, 33.53], [3.87, 4.53, 31.85], [3.03, 6.96, 30.04], [1.35, 5.02, 28.29], [3.86, 4.53, 26.6], [6.39, 4.05, 53.47], [4.71, 2.11, 51.79], [7.23, 1.62, 50.0], [2.19, 2.59, 48.24], [4.71, 2.1, 46.55], [7.23, 1.62, 43.51], [2.18, 2.59, 41.83], [4.71, 2.1, 40.04], [7.23, 1.62, 38.26], [-0.34, 9.87, 36.57], [4.71, 2.1, 33.53], [7.23, 1.62, 31.85], [6.38, 4.05, 30.04], [4.7, 2.11, 28.29], [7.25, 1.64, 26.6], [-1.18, 5.51, 53.47], [8.91, 3.57, 51.79], [-0.34, 3.08, 50.0], [6.39, 4.05, 48.24], [8.91, 3.56, 46.55], [-0.34, 3.08, 43.51], [6.39, 4.05, 41.83], [8.91, 3.56, 40.04], [-0.34, 3.08, 38.26], [9.75, 1.13, 36.57], [8.91, 3.56, 33.53], [-0.34, 3.08, 31.85], [-1.15, 5.49, 30.09], [8.91, 3.55, 28.28], [-0.33, 3.05, 26.6], [2.18, 2.6, 53.47], [0.5, 0.65, 51.79], [3.03, 0.17, 50.0], [9.75, 1.13, 48.24], [0.5, 0.65, 46.55], [3.03, 0.16, 43.51], [9.75, 1.13, 41.83], [0.5, 0.65, 40.04], [3.03, 0.16, 38.26], [-4.54, 8.41, 36.57], [0.5, 0.65, 33.53], [3.02, 0.16, 31.85], [2.19, 2.59, 30.04], [0.49, 0.65, 28.28], [3.03, 0.12, 26.59], [-0.34, 9.88, 53.47], [-2.02, 7.94, 51.79], [0.5, 7.45, 50.0], [-4.54, 8.42, 48.24], [-2.02, 7.93, 46.55], [0.5, 7.44, 43.51], [-4.54, 8.42, 41.83], [-2.02, 7.93, 40.04], [0.5, 7.44, 38.26], [-1.18, 5.5, 36.57], [-2.02, 7.93, 33.53], [0.5, 7.45, 31.85], [-0.34, 9.91, 30.09], [-2.02, 7.93, 28.3], [0.47, 7.46, 26.59], [9.75, 1.14, 53.47], [2.18, 9.39, 51.79], [4.71, 8.91, 50.0], [-0.34, 9.87, 48.24], [2.19, 9.39, 46.55], [4.71, 8.9, 43.51], [-0.34, 9.87, 41.83], [2.19, 9.39, 40.04], [4.71, 8.9, 38.26], [3.03, 6.96, 36.57], [2.18, 9.39, 33.53], [4.71, 8.9, 31.85], [9.76, 1.13, 30.06], [2.19, 9.39, 28.28], [4.68, 8.91, 26.6]], "largest_force_eV_per_A": 0.076}, "notes_on_the_results": {"warnings": ["Spin–orbit coupling may close or invert Bi₂Te₂Se's gap, so its edges may be out by a few tenths of an eV.", "The comparison with measurements had no search of the whole zone, and took every spin–orbit shift from r²SCAN, so it doesn't test how the edges of Bi₂Te₂Se are found here."]}, "run_times": ["structure search with the learned potential PET-MAD and D3 (240 atoms): 312 s on 16 vCPUs (AMD EPYC).", "r²SCAN+rVV10 potentials and edges of a bulk crystal in our DFT code, 2 runs (5 atoms): 6 to 8 s each on 16 vCPUs (AMD EPYC).", "HSE06 band edges of a bulk crystal in our DFT code, 2 runs (5 atoms): 7 to 10 s each on 16 vCPUs (AMD EPYC).", "r²SCAN+rVV10 relaxation of a slab in our DFT code, 3 runs (105 to 240 atoms): 92 to 3,745 s each on 16 vCPUs (Intel Xeon).", "r²SCAN+rVV10 single point of a slab in our DFT code, 3 runs (105 to 240 atoms): 40 to 728 s each on 16 vCPUs (Intel Xeon).", "HSE06 band edges of La₂O₃, at listed points and over the zone, in our DFT code (5 atoms): 16 s on 16 vCPUs (Intel Xeon).", "HSE06 band edges of Bi₂Te₂Se, at listed points and over the zone, in our DFT code (5 atoms): 17 s on 16 vCPUs (Intel Xeon).", "HSE06 band edges of Bi₂Te₂Se over the zone, without and with spin–orbit coupling, each started from r²SCAN, in our DFT code (5 atoms): 172 s on 16 vCPUs (Intel Xeon)."]}